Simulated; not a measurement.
{"series": "Covers on the 1.75 nm (100) film of CoSi (B20) with both faces ending in Co and Si that, as cut, lies 0.87 Å above the next layer, of Co and Si", "what_changes": "the element on its upper face, at 5.2 atoms per nm²", "about": "These values are gathered from the members' own records, and the series may have further members that aren't given here. A pair of members is compared in the methods that have both. The methods disagree on it if two put it in opposite orders, each by more than any stated margin, and it's otherwise too close to tell if one is within that margin. Signs are counted likewise. A percentage is null where the mean size is within the margin. Agreement between methods doesn't show that they're right.", "quantities": [{"quantity": "the change in the ballistic conductance along [010], in % of the bare film's", "methods_and_checks": [{"for": ["F"], "about": "Plane-wave DFT in VASP, for perfect, free-standing cuts through the crystal, relaxed in r²SCAN, and scaled to each other method's lattice. The cover has one atom in each repeat of the bare film, or 5.2 per nm². It's perfectly ordered, so it changes the bands but scatters nothing. Its atoms lie 4.4 Å apart, in rows that are 4.4 Å apart and run at 0° to [010] and 90° to [001]. PBEsol+SOC has spin–orbit coupling. Sizes are nominal. The ballistic conductance counts the open channels at 300 K, and isn't a resistivity. It hasn't been checked against measurements."}, {"for": ["H", "N", "O"], "about": "Plane-wave DFT in VASP, for perfect, free-standing cuts through the crystal, relaxed in r²SCAN, and scaled to each other method's lattice. The cover has one atom in each repeat of the bare film, or 5.2 per nm². It's perfectly ordered, so it changes the bands but scatters nothing. Its atoms lie 4.4 Å apart, in rows that are 4.4 Å apart and run at 0° to [010] and 90° to [001]. Sizes are nominal. The ballistic conductance counts the open channels at 300 K, and isn't a resistivity. It hasn't been checked against measurements."}], "members": [{"member": "F", "note": "It has moments in r²SCAN, unlike the bulk in these runs. r²SCAN tends to overestimate a metal's moments, so they may be too large or spurious. The methods differ by over half on the largest moment, which is part of their spread.", "r²SCAN": -10.0, "PBEsol": -15.0, "RPBE": -17.0, "PBEsol+SOC": -14.0}, {"member": "H", "note": "It has moments in r²SCAN, unlike the bulk in these runs. r²SCAN tends to overestimate a metal's moments, so they may be too large or spurious. The methods differ by over half on the largest moment, which is part of their spread.", "r²SCAN": -8.0, "PBEsol": -13.0, "RPBE": -13.0}, {"member": "N", "note": "It has moments in r²SCAN, unlike the bulk in these runs. r²SCAN tends to overestimate a metal's moments, so they may be too large or spurious. The methods differ by over half on the largest moment, which is part of their spread.", "r²SCAN": -29.0, "PBEsol": -25.0, "RPBE": -28.0}, {"member": "O", "note": "It has moments in r²SCAN, unlike the bulk in these runs. r²SCAN tends to overestimate a metal's moments, so they may be too large or spurious. Of the bare film. The methods differ by over half on the largest moment, which is part of their spread.", "r²SCAN": -24.0, "PBEsol": -15.0, "RPBE": -17.0}], "agreement": {"margin": 3.0, "all methods": {"on_each_member's_sign": {"agree": 4, "disagree": 0}, "on_each_pair's_order": {"agree": 3, "disagree": 0, "too_close_to_tell": 3}}, "PBEsol against r²SCAN": {"on_each_member's_sign": {"agree": 4, "disagree": 0}, "on_each_pair's_order": {"agree": 3, "disagree": 0, "too_close_to_tell": 3}, "mean_difference": 0.75, "mean_absolute_difference_as_percent_of_the_mean_size": 32.4, "mean_absolute_difference_in_changes_between_members_as_percent_of_their_mean_size": 66.2}, "RPBE against r²SCAN": {"on_each_member's_sign": {"agree": 4, "disagree": 0}, "on_each_pair's_order": {"agree": 4, "disagree": 0, "too_close_to_tell": 2}, "mean_difference": -1.0, "mean_absolute_difference_as_percent_of_the_mean_size": 28.2, "mean_absolute_difference_in_changes_between_members_as_percent_of_their_mean_size": 62.3}}}, {"quantity": "the change in the ballistic conductance along [001], in % of the bare film's", "methods_and_checks": [{"for": ["F"], "about": "Plane-wave DFT in VASP, for perfect, free-standing cuts through the crystal, relaxed in r²SCAN, and scaled to each other method's lattice. The cover has one atom in each repeat of the bare film, or 5.2 per nm². It's perfectly ordered, so it changes the bands but scatters nothing. Its atoms lie 4.4 Å apart, in rows that are 4.4 Å apart and run at 0° to [010] and 90° to [001]. PBEsol+SOC has spin–orbit coupling. Sizes are nominal. The ballistic conductance counts the open channels at 300 K, and isn't a resistivity. It hasn't been checked against measurements."}, {"for": ["H", "N", "O"], "about": "Plane-wave DFT in VASP, for perfect, free-standing cuts through the crystal, relaxed in r²SCAN, and scaled to each other method's lattice. The cover has one atom in each repeat of the bare film, or 5.2 per nm². It's perfectly ordered, so it changes the bands but scatters nothing. Its atoms lie 4.4 Å apart, in rows that are 4.4 Å apart and run at 0° to [010] and 90° to [001]. Sizes are nominal. The ballistic conductance counts the open channels at 300 K, and isn't a resistivity. It hasn't been checked against measurements."}], "members": [{"member": "F", "note": "It has moments in r²SCAN, unlike the bulk in these runs. r²SCAN tends to overestimate a metal's moments, so they may be too large or spurious. The methods differ by over half on the largest moment, which is part of their spread.", "r²SCAN": 8.0, "PBEsol": -7.0, "RPBE": -11.0, "PBEsol+SOC": -5.0}, {"member": "H", "note": "It has moments in r²SCAN, unlike the bulk in these runs. r²SCAN tends to overestimate a metal's moments, so they may be too large or spurious. The methods differ by over half on the largest moment, which is part of their spread.", "r²SCAN": -10.0, "PBEsol": -12.0, "RPBE": -15.0}, {"member": "N", "note": "It has moments in r²SCAN, unlike the bulk in these runs. r²SCAN tends to overestimate a metal's moments, so they may be too large or spurious. The methods differ by over half on the largest moment, which is part of their spread.", "r²SCAN": -8.0, "PBEsol": -18.0, "RPBE": -20.0}, {"member": "O", "note": "It has moments in r²SCAN, unlike the bulk in these runs. r²SCAN tends to overestimate a metal's moments, so they may be too large or spurious. Of the bare film. The methods differ by over half on the largest moment, which is part of their spread.", "r²SCAN": -12.0, "PBEsol": 6.0, "RPBE": -3.0}], "agreement": {"margin": 3.0, "all methods": {"on_each_member's_sign": {"agree": 2, "disagree": 2}, "on_each_pair's_order": {"agree": 2, "disagree": 2, "too_close_to_tell": 2}}, "PBEsol against r²SCAN": {"on_each_member's_sign": {"agree": 2, "disagree": 2}, "on_each_pair's_order": {"agree": 2, "disagree": 2, "too_close_to_tell": 2}, "mean_difference": -2.25, "mean_absolute_difference_as_percent_of_the_mean_size": 118.4, "mean_absolute_difference_in_changes_between_members_as_percent_of_their_mean_size": 172.6}, "RPBE against r²SCAN": {"on_each_member's_sign": {"agree": 2, "disagree": 1, "too_close_to_tell": 1}, "on_each_pair's_order": {"agree": 2, "disagree": 2, "too_close_to_tell": 2}, "mean_difference": -6.75, "mean_absolute_difference_as_percent_of_the_mean_size": 118.4, "mean_absolute_difference_in_changes_between_members_as_percent_of_their_mean_size": 146.8}}}]}